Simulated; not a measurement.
{"material": "amorphous Y₄₃Si₄₁Al₁₆ oxide", "family": "silicate, aluminate and oxynitride glasses", "design": {"Al": 16, "Mg": 0, "Sr": 0, "La": 0, "Y": 43, "Sc": 0, "Ta": 0, "Ti": 0, "nitrogen": 0}, "nominal_atomic_percent": {"Y": 15.9, "Si": 15.16, "Al": 5.92, "O": 63.03}, "method": "One small cell of this glass, which a learned potential quenched from the melt. r²SCAN in the DFT code relaxed the atoms without spin, in a cell whose volume the potential had set, and HSE06 was run on the result. A gap lies between a cell's highest filled and lowest empty levels at Γ, so tail and defect states count. The formation energy is from the elements' crystals and O₂ and N₂ molecules, with no correction. The quench is many orders of magnitude faster than any real melt's, and the glass has no hydrogen or pores, so a deposited film may be denser or lighter. This composition may crystallise or unmix when it is really melted.", "check_against_measurements": "None of these values has been checked against measurements.", "atoms_in_the_cell": {"Al": 5, "O": 51, "Si": 12, "Y": 13}, "shows_crystalline_order": false, "formation_energy_ev_per_atom": -3.343, "r2scan_gap_ev": 4.676, "hse06_gap_ev": 5.719, "relaxation": {"converged": true, "steps": 7, "energy_change_ev": -0.113, "largest_force_left_ev_per_angstrom": 0.039}, "structure_from_the_learned_potential": {"cubic_cell_side_angstrom": 10.269, "positions_angstrom": {"Al": [[7.703, 6.81, 1.737], [4.171, 8.798, 4.369], [2.352, 3.99, 2.444], [6.243, 8.539, 6.728], [3.101, 6.417, 0.552]], "O": [[7.727, 2.751, 9.832], [6.548, 2.633, 5.922], [9.41, 8.153, 9.589], [0.09, 0.226, 3.65], [6.335, 4.225, 2.089], [7.09, 7.314, 5.869], [4.449, 3.271, 9.543], [1.432, 3.706, 0.929], [3.698, 5.317, 1.867], [6.674, 8.509, 8.533], [8.793, 5.298, 5.321], [0.45, 3.212, 6.771], [0.929, 5.414, 2.856], [1.463, 5.521, 6.511], [8.728, 1.661, 7.468], [5.329, 5.365, 4.051], [3.455, 8.158, 0.709], [2.831, 4.123, 4.285], [4.272, 1.281, 6.33], [9.137, 2.668, 4.147], [1.377, 6.44, 0.451], [9.111, 5.78, 1.179], [4.577, 8.426, 6.118], [8.227, 0.158, 9.499], [1.466, 10.169, 0.742], [5.752, 1.769, 3.445], [6.266, 0.501, 1.276], [3.557, 2.563, 1.953], [2.385, 3.851, 8.417], [6.627, 10.213, 6.16], [3.756, 0.157, 9.771], [10.253, 5.105, 8.645], [0.458, 2.075, 9.103], [7.664, 8.422, 1.122], [3.206, 7.428, 3.918], [1.282, 2.558, 3.396], [2.937, 10.075, 4.514], [5.887, 6.651, 1.51], [0.797, 0.638, 6.749], [0.113, 7.894, 2.217], [3.863, 5.881, 9.381], [2.042, 8.728, 8.783], [9.599, 1.789, 1.633], [7.758, 6.482, 3.415], [4.504, 4.773, 7.114], [9.416, 7.986, 4.871], [1.571, 8.237, 6.21], [6.212, 1.338, 8.237], [8.95, 8.96, 7.296], [5.319, 9.341, 3.175], [7.827, 10.266, 3.409]], "Si": [[0.327, 6.389, 1.659], [10.129, 1.78, 3.164], [5.867, 1.373, 6.615], [8.282, 6.818, 4.901], [0.098, 1.8, 7.572], [2.581, 9.338, 10.19], [5.272, 5.441, 2.434], [1.076, 4.458, 7.678], [6.345, 0.331, 2.927], [8.283, 8.928, 8.758], [7.717, 1.554, 8.775], [3.944, 4.489, 8.576]], "Y": [[1.228, 8.506, 4.08], [3.65, 5.837, 5.431], [9.446, 9.738, 1.3], [2.784, 9.844, 6.909], [2.459, 2.083, 10.25], [5.666, 2.562, 0.905], [5.627, 8.814, 0.486], [9.671, 3.704, 0.228], [0.44, 4.316, 4.739], [8.83, 10.163, 5.401], [0.465, 7.452, 7.895], [7.133, 3.839, 4.322], [3.548, 1.922, 4.143]]}}, "structure_relaxed_by_dft": {"cubic_cell_side_angstrom": 10.269, "positions_angstrom": {"Al": [[7.707, 6.812, 1.758], [4.182, 8.78, 4.407], [2.362, 3.994, 2.44], [6.248, 8.549, 6.725], [3.093, 6.414, 0.55]], "O": [[7.717, 2.741, 9.853], [6.541, 2.648, 5.899], [9.411, 8.167, 9.582], [0.09, 0.256, 3.642], [6.323, 4.202, 2.132], [7.092, 7.337, 5.851], [4.47, 3.279, 9.588], [1.43, 3.718, 0.93], [3.697, 5.311, 1.87], [6.676, 8.517, 8.531], [8.831, 5.343, 5.352], [0.47, 3.225, 6.778], [0.914, 5.452, 2.891], [1.521, 5.522, 6.534], [8.723, 1.679, 7.465], [5.33, 5.394, 4.055], [3.459, 8.164, 0.693], [2.836, 4.128, 4.287], [4.275, 1.276, 6.325], [9.138, 2.705, 4.13], [1.37, 6.444, 0.48], [9.109, 5.771, 1.186], [4.57, 8.425, 6.161], [8.211, 0.162, 9.491], [1.47, 10.155, 0.702], [5.718, 1.722, 3.443], [6.185, 0.45, 1.287], [3.553, 2.556, 1.954], [2.413, 3.813, 8.416], [6.631, 10.222, 6.13], [3.699, 0.121, 9.62], [0.023, 5.096, 8.649], [0.446, 2.083, 9.112], [7.647, 8.424, 1.146], [3.191, 7.426, 3.96], [1.274, 2.582, 3.384], [2.943, 10.064, 4.523], [5.895, 6.629, 1.501], [0.782, 0.659, 6.735], [0.071, 7.907, 2.226], [3.831, 5.878, 9.366], [2.001, 8.649, 8.768], [9.588, 1.81, 1.627], [7.76, 6.452, 3.43], [4.544, 4.734, 7.135], [9.42, 8.01, 4.853], [1.546, 8.259, 6.193], [6.21, 1.368, 8.21], [8.929, 8.956, 7.272], [5.362, 9.284, 3.246], [7.839, 0.025, 3.376]], "Si": [[0.31, 6.406, 1.682], [10.126, 1.805, 3.149], [5.865, 1.381, 6.59], [8.296, 6.84, 4.901], [0.091, 1.818, 7.568], [2.567, 9.312, 10.138], [5.267, 5.436, 2.437], [1.117, 4.452, 7.686], [6.327, 0.289, 2.939], [8.287, 8.939, 8.743], [7.707, 1.565, 8.772], [3.967, 4.467, 8.59]], "Y": [[1.264, 8.528, 4.07], [3.672, 5.822, 5.462], [9.444, 9.749, 1.302], [2.78, 9.82, 6.945], [2.467, 2.093, 10.24], [5.655, 2.546, 0.965], [5.643, 8.786, 0.441], [9.685, 3.721, 0.182], [0.474, 4.311, 4.746], [8.834, 10.145, 5.376], [0.433, 7.429, 7.86], [7.165, 3.908, 4.363], [3.556, 1.909, 4.15]]}}, "run_times": ["a learned potential's quench at 7 K/ps in LAMMPS, 4 melts to a run, 4 runs (403 atoms): 2,649 to 4,757 s each on 4 vCPUs (AMD EPYC, Intel Xeon).", "a learned potential's quench of 6 small cells in LAMMPS (81 atoms): 283 s on 4 vCPUs (AMD EPYC).", "r²SCAN relaxation, 6 runs (79 to 81 atoms): 26 to 73 s each on 16 vCPUs (AMD EPYC, Intel Xeon).", "r²SCAN single point, 6 runs (79 to 81 atoms): 6 to 20 s each on 16 vCPUs (AMD EPYC, Intel Xeon).", "HSE06 single point, 6 runs (79 to 81 atoms): 12 to 41 s each on 16 vCPUs (AMD EPYC, Intel Xeon)."]}